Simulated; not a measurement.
{"formula": "Ti2Mo", "space_group": "C2/m", "property": "orbital make-up of the electronic states", "method": {"name": "r²SCAN, with Löwdin's projections of the states", "program": "our DFT code", "known_error": "In our tests on 61 crystals, our DFT code and VASP agreed within 0.05 eV on a centre and 1 point on a share nine times in ten, but another choice of orbitals often changes a share by 10 to 60% of itself, and typically moves a centre by 0.1 eV, or by 0.3 for an early metal's d and 0.7 for a metal's p."}, "notes": ["Our DFT code projects the states on free atoms' orbitals, made orthogonal by Löwdin's method, and our own script averages over energy, so counts and shares are approximate.", "A shell's centre is the mean energy of the middle 80% of its filled states, over all its element's atoms, and its marks are the means around their 10% and 90% points. Its count includes its share of the bonds, so a formally empty shell has one too.", "Energies are from the Fermi level, and states are counted down to −17 eV. A shell may have gaps between its marks, so its centre is a mean and needn't be a level. Weight in a distant band can pull a mark far out, and the centre too.", "Densities of states are of both spins, and are converged to about 5%, except beside narrow peaks and in dips. Those at the Fermi level are averaged over about 0.1 eV, so beside a steep edge they take in its tail.", "The rest of the states lies in shells that aren't named, such as most elements' outer s, or in no orbital, as between the atoms. Most metals' empty p shells aren't projected on, so their neighbours' counts and shares take in part of that weight."], "structure": {"cell": {"a": 9.656, "b": 4.46, "c": 5.567, "beta": 125.16}, "sites": [["Ti", "4i", 0.0241, 0, 0.2711], ["Ti", "4i", 0.3255, 0, 0.8977], ["Mo", "4i", 0.3453, 0, 0.419]], "relaxed_in": "r²SCAN", "starting_structure": "a guess, made by putting other elements into another crystal's structure, and relaxing or resizing it with learned potentials"}, "values": {"filled_shells": {"Ti 3d": {"electrons_per_atom": 2.9, "centre_eV": -1.35, "lower_mark_eV": -3.0, "upper_mark_eV": -0.3}, "Mo 4d": {"electrons_per_atom": 5.6, "centre_eV": -1.83, "lower_mark_eV": -3.2, "upper_mark_eV": -0.6}}, "states_at_the_fermi_level_per_eV_per_atom": 1.0, "mean_states_per_eV_per_atom_in_ranges_from_the_fermi_level": {"−1.5 to 0 eV": 1.42, "−0.3 to 0 eV": 1.11, "0 to 0.3 eV": 1.13, "0 to 1.5 eV": 0.86}, "shares_at_the_fermi_level_percent": {"Ti 3d": 68, "Mo 4d": 17, "the rest": 15}, "states_at_the_fermi_level_per_eV_per_atom_of_its_element": {"Ti 3d": 1.03, "Mo 4d": 0.51}}, "ground_state": {"method": "r²SCAN", "program": "our DFT code", "energy_above_hull_meV_per_atom": 0, "magnetic_order": "none"}, "notes_on_the_results": {"notes": ["Within 1.5 eV of the Fermi level the density of states, per eV and atom and averaged over about 0.1 eV, is highest (1.60) at −1.25 eV. It stays above half of that from −1.78 to +0.83 eV. Within 1.5 eV of the Fermi level it is lowest (0.58) at +1.25 eV."]}, "run_times": {"this_property": ["Our DFT code, r²SCAN single point with density of states (6 atoms, 10×10×10 k-mesh, 19×19×19 k-mesh for the density of states): 39 s on 16 vCPUs (AMD EPYC)."]}}